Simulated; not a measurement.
{"formula": "LaPd4Cu", "space_group": "Cmmm", "property": "Bader charges", "method": {"name": "r²SCAN, with Bader's analysis of the density", "program": "our DFT code", "known_error": "In our tests on over 100 crystals, our DFT code's and VASP's mean charges of an element differed by 0.01 e in the median, and by about 0.3 e at most, in perchlorates, where our DFT code's match a calculation with all the electrons."}, "notes": ["A Bader charge is not an oxidation state: in a salt it's usually smaller, and in an alloy it also counts how the atoms share the space.", "Our own script averages the atoms' charges, and gives any maximum of the density on a bond between two like atoms of a non-metal or metalloid to those atoms.", "Electrons between the atoms, as in an electride, count as an atom's unless the density has a maximum there."], "caution": "The crystal's structure or ground state is in some doubt; see the notes after the results.", "structure": {"cell": {"a": 5.47, "b": 8.789, "c": 4.437}, "sites": [["La", "2a", 0, 0, 0], ["Pd", "4f", 0.25, 0.25, 0.5], ["Pd", "4i", 0, 0.3395, 0], ["Cu", "2c", 0.5, 0, 0.5]], "relaxed_in": "r²SCAN", "starting_structure": "a guess, made by putting other elements into another crystal's structure, and relaxing or resizing it with learned potentials"}, "values": {"mean_charges_e": {"La": 1.68, "Pd": -0.44, "Cu": 0.07}, "mean_basin_volumes_Å3": {"La": 20.7, "Pd": 18.2, "Cu": 13.2}}, "ground_state": {"method": "r²SCAN", "program": "our DFT code", "energy_above_hull_meV_per_atom": 0, "magnetic_order": "none"}, "notes_on_the_results": {"notes": ["The remaining notes are on the crystal's structure and ground state.", "Learned potentials relaxed some other structures of this formula and put them higher, and DFT didn't calculate them, so one may still be lower."]}, "run_times": {"this_property": ["Our DFT code, r²SCAN single point with Bader charges (6 atoms, 768 k-points): 30 s on 4 vCPUs (AMD EPYC)."]}}